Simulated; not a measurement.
{"series": "The 180° wall on (21-30), an IDB* with a kink every 2½ cells, whose step moves those kinks, in AlN, a bulk crystal strained across its polar axis, by +2% in both directions, with c relaxed, as in a film, with a defect at (0.333, 0.667, 0) of the non-polar parent's cell, in a supercell of 216 sites", "what_changes": "the defect", "about": "These values are gathered from the members' own records, and the series may have further members that aren't given here. A pair of members is compared in the methods that have both. The methods disagree on it if two put it in opposite orders, each by more than any stated margin, and it's otherwise too close to tell if one is within that margin. Signs are counted likewise. A percentage is null where the mean size is within the margin. Agreement between methods doesn't show that they're right.", "quantities": [{"quantity": "the defect's binding energy to the wall, in eV", "methods_and_checks": ["Plane-wave PAW DFT at 0 K in the DFT code. The structures are r²SCAN+rVV10's, and the other methods are single points on those, scaled to their own lattices. No measured binding energy was found. In cells of 1.5 to 2.25 times the area, those of 54 cases in wurtzites changed on average by 7% of their mean size (one more took another form), three in PbTiO₃ by 27% and nine in HfO₂ by 23%."], "members": [{"member": "B in place of Al, neutral", "r²SCAN+rVV10": 0.145, "r²SCAN": 0.153, "PBEsol": 0.125, "LDA": 0.12, "HSE06": 0.149}, {"member": "Hf in place of Al, with a charge of +1", "r²SCAN+rVV10": 0.093, "r²SCAN": 0.086, "PBEsol": 0.107, "LDA": 0.112, "HSE06": 0.106}, {"member": "Mg in place of Al, with a charge of −1", "r²SCAN+rVV10": 0.099, "r²SCAN": 0.094, "PBEsol": 0.102, "LDA": 0.107, "HSE06": 0.099}, {"member": "Sc in place of Al, neutral", "r²SCAN+rVV10": 0.127, "r²SCAN": 0.12, "PBEsol": 0.13, "LDA": 0.138, "HSE06": 0.127}, {"member": "Si in place of Al, with a charge of +1", "r²SCAN+rVV10": 0.082, "r²SCAN": 0.082, "PBEsol": 0.079, "LDA": 0.08, "HSE06": 0.083}, {"member": "Y in place of Al, neutral", "r²SCAN+rVV10": 0.147, "r²SCAN": 0.139, "PBEsol": 0.157, "LDA": 0.164, "HSE06": 0.153}], "agreement": {"margin": 0.02, "all methods": {"on_each_member's_sign": {"agree": 6, "disagree": 0}, "on_each_pair's_order": {"agree": 7, "disagree": 0, "too_close_to_tell": 8}}, "r²SCAN against r²SCAN+rVV10": {"on_each_member's_sign": {"agree": 6, "disagree": 0}, "on_each_pair's_order": {"agree": 9, "disagree": 0, "too_close_to_tell": 6}, "mean_difference": -0.00317, "mean_absolute_difference_as_percent_of_the_mean_size": 5.1, "mean_absolute_difference_in_changes_between_members_as_percent_of_their_mean_size": 20.2}, "PBEsol against r²SCAN+rVV10": {"on_each_member's_sign": {"agree": 6, "disagree": 0}, "on_each_pair's_order": {"agree": 8, "disagree": 0, "too_close_to_tell": 7}, "mean_difference": 0.00117, "mean_absolute_difference_as_percent_of_the_mean_size": 7.6, "mean_absolute_difference_in_changes_between_members_as_percent_of_their_mean_size": 41.1}, "LDA against r²SCAN+rVV10": {"on_each_member's_sign": {"agree": 6, "disagree": 0}, "on_each_pair's_order": {"agree": 7, "disagree": 0, "too_close_to_tell": 8}, "mean_difference": 0.00467, "mean_absolute_difference_as_percent_of_the_mean_size": 11.8, "mean_absolute_difference_in_changes_between_members_as_percent_of_their_mean_size": 55.0}, "HSE06 against r²SCAN+rVV10": {"on_each_member's_sign": {"agree": 6, "disagree": 0}, "on_each_pair's_order": {"agree": 9, "disagree": 0, "too_close_to_tell": 6}, "mean_difference": 0.004, "mean_absolute_difference_as_percent_of_the_mean_size": 3.5, "mean_absolute_difference_in_changes_between_members_as_percent_of_their_mean_size": 16.9}}}, {"quantity": "the barrier of the step through the defect, as the mean of its two directions, less the clean wall's, in eV", "methods_and_checks": ["Plane-wave PAW DFT at 0 K in the DFT code. The structures are r²SCAN+rVV10's, and the other methods are single points on those, scaled to their own lattices. These barriers are for a periodic cell, and none has been checked against a measurement. In AlN eight defects' effects on one changed by 100% of their mean size, on average, in a cell of twice the area."], "members": [{"member": "B in place of Al, neutral", "r²SCAN+rVV10": -0.213, "r²SCAN": -0.22, "PBEsol": -0.125, "LDA": -0.12, "HSE06": -0.174}, {"member": "Hf in place of Al, with a charge of +1", "r²SCAN+rVV10": -0.249, "r²SCAN": -0.245, "PBEsol": -0.229, "LDA": -0.239, "HSE06": -0.251}, {"member": "Mg in place of Al, with a charge of −1", "r²SCAN+rVV10": -0.123, "r²SCAN": -0.117, "PBEsol": -0.107, "LDA": -0.117, "HSE06": -0.113}, {"member": "Sc in place of Al, neutral", "r²SCAN+rVV10": -0.17, "r²SCAN": -0.165, "PBEsol": -0.158, "LDA": -0.168, "HSE06": -0.163}, {"member": "Si in place of Al, with a charge of +1", "r²SCAN+rVV10": 0.579, "r²SCAN": 0.584, "PBEsol": 0.531, "LDA": 0.535, "HSE06": 0.599}, {"member": "Y in place of Al, neutral", "r²SCAN+rVV10": -0.192, "r²SCAN": -0.187, "PBEsol": -0.182, "LDA": -0.19, "HSE06": -0.183}], "agreement": {"margin": 0.02, "all methods": {"on_each_member's_sign": {"agree": 6, "disagree": 0}, "on_each_pair's_order": {"agree": 11, "disagree": 2, "too_close_to_tell": 2}}, "r²SCAN against r²SCAN+rVV10": {"on_each_member's_sign": {"agree": 6, "disagree": 0}, "on_each_pair's_order": {"agree": 15, "disagree": 0}, "mean_difference": 0.003, "mean_absolute_difference_as_percent_of_the_mean_size": 2.1, "mean_absolute_difference_in_changes_between_members_as_percent_of_their_mean_size": 1.5}, "PBEsol against r²SCAN+rVV10": {"on_each_member's_sign": {"agree": 6, "disagree": 0}, "on_each_pair's_order": {"agree": 12, "disagree": 2, "too_close_to_tell": 1}, "mean_difference": 0.0163, "mean_absolute_difference_as_percent_of_the_mean_size": 12.7, "mean_absolute_difference_in_changes_between_members_as_percent_of_their_mean_size": 16.1}, "LDA against r²SCAN+rVV10": {"on_each_member's_sign": {"agree": 6, "disagree": 0}, "on_each_pair's_order": {"agree": 12, "disagree": 2, "too_close_to_tell": 1}, "mean_difference": 0.0115, "mean_absolute_difference_as_percent_of_the_mean_size": 10.3, "mean_absolute_difference_in_changes_between_members_as_percent_of_their_mean_size": 16.1}, "HSE06 against r²SCAN+rVV10": {"on_each_member's_sign": {"agree": 6, "disagree": 0}, "on_each_pair's_order": {"agree": 12, "disagree": 0, "too_close_to_tell": 3}, "mean_difference": 0.0138, "mean_absolute_difference_as_percent_of_the_mean_size": 5.7, "mean_absolute_difference_in_changes_between_members_as_percent_of_their_mean_size": 5.5}}}, {"quantity": "the highest climb to pass the defect, in the harder direction, less the clean wall's barrier, in eV", "methods_and_checks": ["Plane-wave PAW DFT at 0 K in the DFT code. The structures are r²SCAN+rVV10's, and the other methods are single points on those, scaled to their own lattices. These barriers are for a periodic cell, and none has been checked against a measurement. In AlN eight defects' effects on one changed by 100% of their mean size, on average, in a cell of twice the area."], "members": [{"member": "B in place of Al, neutral", "r²SCAN+rVV10": 0.145, "r²SCAN": 0.153, "PBEsol": 0.126, "LDA": 0.121, "HSE06": 0.15}, {"member": "Hf in place of Al, with a charge of +1", "r²SCAN+rVV10": 0.12, "r²SCAN": 0.111, "PBEsol": 0.13, "LDA": 0.136, "HSE06": 0.13}, {"member": "Mg in place of Al, with a charge of −1", "r²SCAN+rVV10": 0.171, "r²SCAN": 0.165, "PBEsol": 0.17, "LDA": 0.175, "HSE06": 0.17}, {"member": "Sc in place of Al, neutral", "r²SCAN+rVV10": 0.189, "r²SCAN": 0.182, "PBEsol": 0.176, "LDA": 0.187, "HSE06": 0.183}, {"member": "Si in place of Al, with a charge of +1", "r²SCAN+rVV10": 0.664, "r²SCAN": 0.665, "PBEsol": 0.617, "LDA": 0.626, "HSE06": 0.683}, {"member": "Y in place of Al, neutral", "r²SCAN+rVV10": 0.222, "r²SCAN": 0.212, "PBEsol": 0.221, "LDA": 0.23, "HSE06": 0.224}], "agreement": {"margin": 0.02, "all methods": {"on_each_member's_sign": {"agree": 6, "disagree": 0}, "on_each_pair's_order": {"agree": 12, "disagree": 0, "too_close_to_tell": 3}}, "r²SCAN against r²SCAN+rVV10": {"on_each_member's_sign": {"agree": 6, "disagree": 0}, "on_each_pair's_order": {"agree": 13, "disagree": 0, "too_close_to_tell": 2}, "mean_difference": -0.00383, "mean_absolute_difference_as_percent_of_the_mean_size": 2.7, "mean_absolute_difference_in_changes_between_members_as_percent_of_their_mean_size": 4.1}, "PBEsol against r²SCAN+rVV10": {"on_each_member's_sign": {"agree": 6, "disagree": 0}, "on_each_pair's_order": {"agree": 13, "disagree": 0, "too_close_to_tell": 2}, "mean_difference": -0.0118, "mean_absolute_difference_as_percent_of_the_mean_size": 6.0, "mean_absolute_difference_in_changes_between_members_as_percent_of_their_mean_size": 11.8}, "LDA against r²SCAN+rVV10": {"on_each_member's_sign": {"agree": 6, "disagree": 0}, "on_each_pair's_order": {"agree": 13, "disagree": 0, "too_close_to_tell": 2}, "mean_difference": -0.006, "mean_absolute_difference_as_percent_of_the_mean_size": 6.1, "mean_absolute_difference_in_changes_between_members_as_percent_of_their_mean_size": 12.5}, "HSE06 against r²SCAN+rVV10": {"on_each_member's_sign": {"agree": 6, "disagree": 0}, "on_each_pair's_order": {"agree": 12, "disagree": 0, "too_close_to_tell": 3}, "mean_difference": 0.00483, "mean_absolute_difference_as_percent_of_the_mean_size": 2.8, "mean_absolute_difference_in_changes_between_members_as_percent_of_their_mean_size": 5.4}}}]}